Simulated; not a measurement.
{"material": "Ccce AuSn₄(010) on P4₂/mnm CoF₂(110)", "family": "metals on semiconductors and insulators", "design": {"substrate": "CoF2", "film": "AuSn4", "fit": 1}, "method": "One abrupt interface between two stoichiometric slabs in vacuum, at 0 K, with the film strained to the substrate. Indices are on the axes of each space group's standard setting. Each crystal was relaxed beforehand in r²SCAN+rVV10 in VASP. The learned potential PET-MAD ranked its faces and endings, and with D3 chose the arrangement, and but for magnetic metals and some other magnets set the film's thinning and inner displacements and each slab's far face, which DFT holds as they are. r²SCAN+rVV10 in our DFT code (PAW, 480 eV, dipole correction) relaxed up to 6 Å on each side of the interface, and the same atoms of each slab alone, for up to three pairs of endings. The values are those of the pair with the highest work of separation less the cost of its two cuts, which is the potential's less what the bare slabs gain in DFT. Band edges are those of the unstrained bulk crystals in HSE06, plus any spin–orbit shift from r²SCAN in VASP, lined up by the atoms' potentials in each slab's middle, and followed to the interface along any field there.", "check_against_measurements": {"summary": "The barriers were compared with published measurements on 249 pairs, whatever face was measured and with a pair's two barriers related by its measured gap, and were 0.45 eV off for electrons and 0.53 for holes (root mean square), with the largest misses on wide gaps. Their differences between two substrates under one metal beat predicting none, though for electrons only narrowly without the gaps of over 5 eV, but those between two metals on one substrate didn't: they were 0.44 eV off against 0.38, though 70% of those measured at 0.2 eV or more had the right sign. The works were compared with those of 62 pairs, mostly from liquid drops on ceramics or glass and then raised by 28% (the median by which the solid metals' calculated surface energies exceed their liquids' measured surface tensions), and were 0.76 J/m² too high on average, most of all on nitrides, SiC and diamond, and their differences were worse than predicting none (1.04 against 0.54 J/m²). The dipole is unchecked. Where two metals' barriers were calculated to differ by 0.65 eV or more, the measured difference was typically a third of that, so a ranking of metals is the calculation's, and may not hold in real contacts. The 25 electron barriers that were calculated at 0.6 eV or less, with 1.5 eV or more for holes, were 0.5 eV too low on average. About a fifth of the library was added after this comparison: most of its magnets, ordered alloys and semimetals, every crystal of over 24 atoms, and those with Pr, Nd or a noble gas. Eleven electron barriers with those metals, seven of them Cr's, were then 0.77 eV off, or 0.43 without Cr on BN, which was 2.2 eV too low. Three more were stopped unfinished.", "properties": {"electron barrier": {"bar": "missed, with an error in a change of substrate of 0.63 eV, against a bar of 0.40 and 1.31 for predicting no change", "least_change_taken_as_resolved": "0.65 eV"}, "hole barrier": {"bar": "missed, with an error in a change of substrate of 0.80 eV, against a bar of 0.40 and 1.71 for predicting no change", "least_change_taken_as_resolved": "0.8 eV"}}, "failed": {"a barrier's change between two metals on one substrate": "an error of 0.44 eV, against a bar of 0.40 and 0.38 for predicting no change", "work of separation": "an error in a change of 1.04 J/m², against a bar of 0.45 and 0.54 for predicting no change"}}, "known_limit": "Against measurements of liquid metals on crystals with a gap, this method's works of separation did worse than predicting no change. They are those of ideal, clean faces, and can be many times the measured ones, above all on diamond, SiC and nitrides.", "warnings": ["HSE06 can miss a magnet's gap by over 1 eV. It makes those of iron(III)'s and chromium(III)'s oxides too wide, and those of manganese(II)'s compounds too narrow.", "Nothing tests how far the two crystals would react in time, or whether this interface could be grown. Other faces, endings or oxygen contents can give very different values."], "caution": "Some of these results are doubtful; see the notes after them.", "substrate": {"formula": "CoF2", "space_group": "P4_2/mnm", "lattice_lengths_A": [4.632, 4.632, 3.179], "face": "(110)", "cells_in_the_ending": 1, "outer_planes_before_relaxing": "F, Co₂F₂ at 1.3 Å, F at 2.6 Å", "on_the_relaxed_bare_face": "each element's outermost atom lies at a depth of 0.0 Å for F and 1.1 Å for Co", "space_group_note": "The group is that without the spins. The cell was relaxed in a magnetic order of lower symmetry.", "hse06_gap_eV": 4.97, "r2scan_rvv10_gap_without_spin_orbit_coupling_eV": 1.71, "spin_orbit_coupling_included": false, "bare_ionisation_energy_eV": 7.99, "bare_electron_affinity_eV": 3.02}, "film": {"formula": "AuSn4", "space_group": "Ccce", "lattice_lengths_A": [6.533, 11.803, 6.516], "face": "(010)", "cells_in_the_ending": 1, "outer_planes_before_relaxing": "Au, Sn₄ at 1.5 Å (the cut goes through a plane of Au₂, and leaves it partly filled, with Au)", "on_the_relaxed_bare_face": "each element's outermost atom lies at a depth of 0.0 Å for Au and 0.5 Å for Sn", "note": "The lattice lengths are the unstrained crystal's, and the bare levels the strained film's.", "bare_work_function_eV": 4.3}, "fit": "1 cell of AuSn₄(010) on 2 of CoF₂(110), with [001] along [001], in 41.6 Å² and 92 atoms; the film is strained by +0.3% and −2.4% in the plane and +1.7% along its normal", "values": {"electron_barrier_eV": 2.03, "hole_barrier_eV": 2.94, "work_of_separation_J_per_m2": 0.52, "shortest_distance_across_A": 2.55, "interface_dipole_eV": -0.75}, "standard_errors": {}, "definitions": {"electron_barrier_eV": "The substrate's conduction edge less the Fermi level.", "hole_barrier_eV": "The Fermi level less the substrate's valence edge.", "work_of_separation_J_per_m2": "The energy to part the interface into two relaxed slabs, with the film still strained.", "shortest_distance_across_A": "The shortest distance between an atom of the substrate and one of the film.", "interface_dipole_eV": "How far joining raises the film's levels against the substrate's, from where a common vacuum level puts them."}, "search": ["the learned potential PET-MAD, with D3's dispersion, relaxed 32 placings, and has a work of separation of 0.59 J/m² for this one", "CoF₂ ends, before relaxing and in one cell of its face, in F, Co₂F₂ at 1.3 Å, F at 2.6 Å", "AuSn₄ ends, before relaxing and in one cell of its face, in Au, Sn₄ at 1.5 Å (the cut goes through a plane of Au₂, and leaves it partly filled, with Au)", "the potential has no spin, and was given Zn in place of Co"], "other_endings": [], "bonding": "shortest distance across 2.55 Å (Sn–F, the film's atom first); contacts within 1.17 times their covalent radii and 0.7 Å of both atoms' shortest: none", "magnetism": ["bulk CoF₂ is antiferromagnetic, with 2.7 µB on Co, which came lowest from 7 collinear starts in VASP's r²SCAN before it was relaxed; longer and non-collinear orders weren't tried, and the real crystal's may differ", "in our DFT code's spheres, which differ from VASP's, its magnetic atoms nearest the interface have 2.5 to 2.6 µB on Co, against 2.6 µB on Co at the bare face; inside the slab they have 2.6 µB on Co", "CoF₂'s cells are counted as magnetic ones, and its slab's moments needn't cancel", "with spins started as in the bulk, the joined cell has −0.2 µB, and its parts 0.0"], "moments_of_the_structures_atoms_bohr_magnetons": [-0.09, 2.54, -2.56, 0.04, 0.04, -0.0, -0.01, 2.58, -2.58, 0.02, 0.02, -0.03, -0.03, 2.58, -2.58, 0.02, 0.02, -0.02, -0.02, 2.58, -2.58, 0.02, 0.02, -0.02, -0.02, 2.58, -2.58, 0.02, 0.02, -0.02, -0.02, 2.5, -2.59, 0.02, 0.02, -0.07, -0.09, 2.54, -2.56, 0.04, 0.04, -0.0, -0.01, 2.58, -2.58, 0.02, 0.02, -0.03, -0.03, 2.58, -2.58, 0.02, 0.02, -0.02, -0.02, 2.58, -2.58, 0.02, 0.02, -0.02, -0.02, 2.58, -2.58, 0.02, 0.02, -0.02, -0.02, 2.51, -2.59, 0.02, 0.02, -0.07, 0.0, 0.0, 0.0, 0.0, 0.0, 0.0, 0.0, 0.0, 0.0, 0.0, -0.0, 0.0, 0.0, 0.0, 0.0, 0.0, 0.0, 0.0, 0.0, 0.01], "structure": {"cell_A": [[6.358, 0.0, 0.0], [0.0, 6.55, 0.0], [0.0, 0.0, 44.8]], "symbols": "F Co Co F F F F Co Co F F F F Co Co F F F F Co Co F F F F Co Co F F F F Co Co F F F F Co Co F F F F Co Co F F F F Co Co F F F F Co Co F F F F Co Co F F F F Co Co F F F Au Sn Sn Sn Sn Sn Sn Sn Sn Au Au Sn Sn Sn Sn Sn Sn Sn Sn Au", "substrate_atoms": 72, "positions_from_the_learned_potential_A": [[0.0, 6.55, 6.9], [0.0, 3.28, 8.26], [1.59, 0.0, 8.02], [1.59, 2.07, 8.04], [1.59, 4.49, 8.06], [0.0, 0.01, 9.45], [0.0, 3.27, 10.22], [6.36, 6.55, 11.44], [1.59, 3.27, 11.52], [1.59, 5.26, 11.48], [1.59, 1.29, 11.49], [0.0, 3.28, 12.78], [0.0, 0.0, 13.48], [0.0, 3.28, 14.77], [1.59, 0.0, 14.77], [1.59, 1.99, 14.77], [1.59, 4.56, 14.77], [0.0, 0.0, 16.05], [0.0, 3.28, 16.75], [0.0, 0.0, 18.04], [1.59, 3.28, 18.04], [1.59, 5.26, 18.04], [1.59, 1.29, 18.04], [0.0, 3.28, 19.33], [0.0, 0.0, 20.03], [6.36, 3.28, 21.29], [1.59, 6.55, 21.26], [1.59, 1.98, 21.4], [1.59, 4.57, 21.4], [6.35, 0.0, 22.63], [0.01, 3.26, 23.34], [0.0, 0.0, 24.56], [1.58, 3.27, 24.63], [1.59, 5.31, 24.77], [1.59, 1.23, 24.8], [6.35, 3.28, 25.89], [3.18, 6.55, 6.9], [3.18, 3.28, 8.26], [4.77, 0.0, 8.02], [4.77, 2.07, 8.04], [4.77, 4.49, 8.06], [3.18, 0.01, 9.45], [3.18, 3.27, 10.22], [3.18, 6.55, 11.44], [4.77, 3.27, 11.52], [4.77, 5.26, 11.48], [4.77, 1.29, 11.49], [3.18, 3.28, 12.78], [3.18, 0.0, 13.48], [3.18, 3.28, 14.77], [4.77, 0.0, 14.77], [4.77, 1.99, 14.77], [4.77, 4.56, 14.77], [3.18, 0.0, 16.05], [3.18, 3.28, 16.75], [3.18, 0.0, 18.04], [4.77, 3.28, 18.04], [4.77, 5.26, 18.04], [4.77, 1.29, 18.04], [3.18, 3.28, 19.33], [3.18, 0.0, 20.03], [3.18, 3.28, 21.3], [4.77, 0.0, 21.26], [4.76, 1.99, 21.39], [4.76, 4.57, 21.4], [3.18, 6.55, 22.63], [3.18, 3.27, 23.37], [3.18, 6.55, 24.56], [4.79, 3.27, 24.61], [4.77, 5.32, 24.83], [4.77, 1.23, 24.81], [3.2, 3.3, 25.91], [4.77, 2.75, 37.9], [2.98, 4.57, 37.36], [0.21, 0.93, 37.38], [3.04, 0.85, 37.42], [0.16, 4.65, 37.42], [3.73, 3.84, 34.56], [5.82, 1.65, 34.57], [2.65, 0.58, 34.53], [0.54, 4.93, 34.53], [4.77, 6.02, 32.98], [1.6, 2.75, 32.98], [3.8, 1.71, 31.49], [5.9, 3.9, 31.32], [2.75, 4.87, 31.27], [0.64, 0.52, 31.47], [3.53, 1.06, 28.69], [6.14, 4.06, 28.29], [3.32, 3.83, 28.15], [0.0, 1.25, 28.73], [1.66, 5.86, 28.1]], "relaxed_positions_A": [[0.0, 6.55, 6.9], [0.0, 3.28, 8.26], [1.59, 0.0, 8.02], [1.59, 2.07, 8.04], [1.59, 4.49, 8.06], [0.0, 0.01, 9.45], [0.0, 3.27, 10.22], [6.36, 6.55, 11.44], [1.59, 3.27, 11.52], [1.59, 5.26, 11.48], [1.59, 1.29, 11.49], [0.0, 3.28, 12.78], [0.0, 0.0, 13.48], [0.0, 3.28, 14.77], [1.59, 0.0, 14.77], [1.59, 1.99, 14.77], [1.59, 4.56, 14.77], [0.0, 0.0, 16.05], [0.0, 3.28, 16.75], [0.0, 0.0, 18.04], [1.59, 3.28, 18.04], [1.59, 5.26, 18.04], [1.59, 1.29, 18.04], [0.0, 3.28, 19.33], [0.0, 0.0, 20.03], [6.36, 3.27, 21.33], [1.59, 6.55, 21.34], [1.59, 1.98, 21.33], [1.59, 4.56, 21.34], [6.35, -0.0, 22.64], [-0.0, 3.24, 23.32], [0.01, -0.01, 24.66], [1.59, 3.26, 24.65], [1.59, 5.28, 24.65], [1.59, 1.25, 24.72], [6.35, 3.29, 25.87], [3.18, 6.55, 6.9], [3.18, 3.28, 8.26], [4.77, 0.0, 8.02], [4.77, 2.07, 8.04], [4.77, 4.49, 8.06], [3.18, 0.01, 9.45], [3.18, 3.27, 10.22], [3.18, 6.55, 11.44], [4.77, 3.27, 11.52], [4.77, 5.26, 11.48], [4.77, 1.29, 11.49], [3.18, 3.28, 12.78], [3.18, 0.0, 13.48], [3.18, 3.28, 14.77], [4.77, 0.0, 14.77], [4.77, 1.99, 14.77], [4.77, 4.56, 14.77], [3.18, 0.0, 16.05], [3.18, 3.28, 16.75], [3.18, 0.0, 18.04], [4.77, 3.28, 18.04], [4.77, 5.26, 18.04], [4.77, 1.29, 18.04], [3.18, 3.28, 19.33], [3.18, 0.0, 20.03], [3.18, 3.27, 21.33], [4.77, -0.0, 21.33], [4.77, 1.98, 21.33], [4.77, 4.56, 21.34], [3.19, 6.55, 22.65], [3.18, 3.25, 23.32], [3.17, 6.54, 24.68], [4.77, 3.26, 24.64], [4.77, 5.29, 24.77], [4.77, 1.24, 24.77], [3.19, 3.28, 25.87], [4.82, 2.71, 37.72], [3.02, 4.53, 37.18], [0.26, 0.89, 37.2], [3.08, 0.81, 37.24], [0.21, 4.61, 37.24], [3.78, 3.8, 34.39], [5.87, 1.61, 34.4], [2.7, 0.53, 34.35], [0.59, 4.88, 34.35], [4.82, 5.98, 32.8], [1.64, 2.71, 32.8], [3.8, 1.64, 31.34], [5.9, 3.83, 31.26], [2.72, 4.87, 31.19], [0.63, 0.5, 31.29], [3.49, 1.14, 28.48], [6.21, 4.1, 28.29], [3.34, 3.99, 28.31], [-0.03, 1.26, 28.53], [1.66, 5.95, 27.74]], "largest_force_eV_per_A": 0.073}, "notes_on_the_results": {"warnings": ["Alone, the slab of CoF₂ has states deep in its gap, as a face that isn't fully reconstructed does. Its bare levels, the dipole and the work may therefore be far from a real surface's, and so may the line-up where the crystals hardly bond.", "CoF₂'s d shells can be filled in several ways of nearly equal energy, and no lower one was sought, in the bulk or in a slab. Its gap and the work are less sure for that."]}, "run_times": ["structure search with the learned potential PET-MAD and D3 (92 atoms): 301 s on 16 vCPUs (AMD EPYC).", "r²SCAN+rVV10 potentials and edges of a bulk crystal in our DFT code (6 atoms): 6 s on 16 vCPUs (AMD EPYC).", "HSE06 band edges of a bulk crystal in our DFT code (6 atoms): 8 s on 16 vCPUs (AMD EPYC).", "r²SCAN+rVV10 relaxation of a slab in our DFT code, 3 runs (20 to 92 atoms): 67 to 3,787 s each on 16 vCPUs (AMD EPYC, Intel Xeon).", "r²SCAN+rVV10 single point of a slab in our DFT code (92 atoms): 938 s on 60 vCPUs (AMD EPYC).", "r²SCAN+rVV10 single point of a slab in our DFT code, 2 runs (20 to 72 atoms): 22 to 589 s each on 16 vCPUs (AMD EPYC)."]}